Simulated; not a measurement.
{"formula": "Sr3CaPtO6", "space_group": "R-3c", "property": "lattice thermal conductivity", "of": {"temperature_K": 600}, "method": {"name": "the phonons' Boltzmann equation with three-phonon, four-phonon and isotope scattering, and wave-like tunnelling between branches, on forces from r²SCAN", "program": "The DFT code, phono3py 4.13 and FourPhonon 1.3, with our own scripts for the force constants", "known_error": "In our test of r²SCAN near 300 K on 44 crystals that are bonded in three dimensions, it lay typically 13% above single crystals' measured values and 50% above polycrystals', and one in ten was off by a factor of 2."}, "notes": ["Sr and Ca are ordered here on sites with like surroundings, over which a real sample may mix them at random. The conductivity is the ordered model's. Scattering by disorder is left out, so the disordered alloy's may be several times lower, above all where it mixes unlike masses.", "The conductivity is a mean over directions, for the perfect lattice as it is at 0 K, whether or not that survives to this temperature.", "The force constants were fitted to the forces in 64 randomly displaced supercells, with Born charges found by perturbation theory with r²SCAN.", "The strongest bonds set the cubic forces' share, which says little of a loosely held atom.", "The carriers' medians are weighted by the heat that each mode carries, and that of the free path needn't be the product of the other two. These medians follow whichever modes still carry the heat, so more scattering can raise them.", "Branches are counted from the lowest at each wavevector.", "The phonons' mesh has 375 wavevectors, and a listed mode's share of the heat is that of all its equivalent wavevectors together. The modes nearest Γ also stand for the longer waves that the mesh misses, so their shares, and those of the lowest frequencies, depend on the mesh.", "Tunnelling between branches is in the conductivity, and is left out of the shares of the heat and of the medians.", "Wavevectors q are in the reciprocal axes of the conventional cell.", "The values leave out spin–orbit coupling.", "The remaining notes are on the crystal's structure and ground state.", "In our tests on compounds of Rh, Ir, Pd, Pt or Au with oxygen or a halogen, the gap in r²SCAN was typically 30 to 50% narrower than HSE06's, which may itself be too wide."], "values": {"conductivity_W_per_m_K": 2.9, "conductivity_by_axis_W_per_m_K": {"a": 2.5, "b": 2.5, "c": 3.5}, "isotopically_pure_conductivity_W_per_m_K": 2.9, "conductivity_in_100_nm_grains_W_per_m_K": 2.4, "conductivity_by_axis_within_one_100_nm_grain_W_per_m_K": {"a": 2.2, "b": 2.2, "c": 3.0}, "frequency_below_which_heat_is_carried_in_100_nm_grains_cm-1": {"50%": 79, "90%": 199}, "percent_of_heat_by_the_lowest_three_branches_in_100_nm_grains": 63, "lattice_thermal_diffusivity_mm2_per_s": 1.0, "isochoric_heat_capacity_MJ_per_m3_K": 2.75, "heat_carriers": {"median_free_path_nm": 11, "median_speed_km_per_s": 2.9, "median_lifetime_ps": 3.4, "percent_of_heat_capacity_that_carries_half_the_heat": 1.1}, "frequency_below_which_heat_is_carried_cm-1": {"50%": 73, "90%": 164}, "percent_of_heat_by_frequency_cm-1": {"0 to 50": 31, "50 to 100": 42, "100 to 150": 15, "150 to 200": 4, "200 to 250": 1, "250 to 300": 2, "over 300": 5}, "percent_of_heat_by_branch": {"1": 19, "2": 23, "3": 27, "4": 6, "5": 5, "6": 1, "7 to 66": 20}, "modes_that_carry_the_most_heat": [{"branch": 3, "at": "q = (1/5, 0, 0)", "equivalent_wavevectors": 6, "frequency_cm-1": 42, "speed_km_per_s": 5.2, "lifetime_ps": 11, "percent_of_heat": 5.1}, {"branch": 3, "at": "q = (0, 0, 1/5)", "equivalent_wavevectors": 2, "frequency_cm-1": 35, "speed_km_per_s": 6.0, "lifetime_ps": 26, "percent_of_heat": 3.8}, {"branch": 3, "at": "q = (0, 1/5, 1/5)", "equivalent_wavevectors": 6, "frequency_cm-1": 53, "speed_km_per_s": 5.3, "lifetime_ps": 6.9, "percent_of_heat": 2.6}, {"branch": 3, "at": "q = (1/5, 0, 1/5)", "equivalent_wavevectors": 6, "frequency_cm-1": 55, "speed_km_per_s": 5.3, "lifetime_ps": 6.5, "percent_of_heat": 2.6}, {"branch": 1, "at": "q = (1/5, 0, 0)", "equivalent_wavevectors": 6, "frequency_cm-1": 23, "speed_km_per_s": 3.0, "lifetime_ps": 17, "percent_of_heat": 2.5}, {"branch": 2, "at": "q = (1/5, 0, 0)", "equivalent_wavevectors": 6, "frequency_cm-1": 25, "speed_km_per_s": 3.2, "lifetime_ps": 13, "percent_of_heat": 2.3}, {"branch": 2, "at": "q = (0, 1/5, 1/5)", "equivalent_wavevectors": 6, "frequency_cm-1": 33, "speed_km_per_s": 3.3, "lifetime_ps": 14, "percent_of_heat": 2.2}, {"branch": 2, "at": "q = (1/5, 0, 1/5)", "equivalent_wavevectors": 6, "frequency_cm-1": 32, "speed_km_per_s": 3.2, "lifetime_ps": 14, "percent_of_heat": 2.1}], "heat_capacity_weighted_anharmonic_linewidth_percent_of_frequency": 3.5, "cubic_forces_at_classical_thermal_displacements_percent_of_harmonic": 22, "four_phonon_percent_of_heat_carrying_phonons_scattering": 9, "tunnelling_percent_of_conductivity": 17}, "structure": {"cell": {"a": 9.733, "c": 11.504}, "sites": [["Sr", "18e", 0.3652, 0, 0.25], ["Ca", "6a", 0, 0, 0.25], ["Pt", "6b", 0, 0, 0], ["O", "36f", 0.0242, 0.1802, 0.3938]], "relaxed_in": "r²SCAN", "starting_structure": "a guess, made by putting other elements into another crystal's structure, and relaxing or resizing it with learned potentials"}, "ground_state": {"method": "r²SCAN", "program": "dft", "energy_above_hull_meV_per_atom": 0, "magnetic_order": "none"}, "notes_on_the_results": {"notes": ["The conductivity would be 9% higher without four-phonon scattering, and unchanged in the relaxation-time approximation.", "Our own correction for the longest sound waves, which phono3py's mesh samples poorly, gives 10% of the conductivity.", "The grains' walls are taken to scatter every phonon. The conductivity in grains includes 0.49 W/(m K) of tunnelling, which was calculated again with the walls' scattering added to the modes' widths. The values by axis within one grain include tunnelling.", "Tunnelling isn't calculated again for the mean values without four-phonon scattering and with one isotope of each element, but is held at 0.49 W/(m K).", "By the fitted force constants, the lowest optical mode at Γ is 114 cm⁻¹, moving the atoms mostly perpendicular to c, with 100% of its kinetic energy on Sr; and the lowest mode of the waves that double the cell, at q = (1/2, 0, 1/2), is 70 cm⁻¹, moving the atoms mostly perpendicular to c, with 48% of its kinetic energy on Sr, 29% on Pt and 15% on O. A mode can be low because its atoms are heavy, so these shares needn't show which atom is held most loosely.", "A separate calculation of its harmonic spectrum, by frozen waves, found no imaginary mode at its own wavevectors."]}, "run_times": {"this_property": ["Drawing of randomly displaced supercells: 2 s on 4 vCPUs (AMD EPYC).", "r²SCAN single point, 56 runs: from 10 s (110 atoms, 2 k-points) to 36 s (110 atoms, 2×2×2 k-mesh) on 16 vCPUs, summing to 16 min.", "r²SCAN single point, 12 runs (66 atoms, 4 k-points): 23 to 28 s each on 4 vCPUs (AMD EPYC), summing to 5.0 min.", "r²SCAN DFPT permittivity and Born charges with their ground state (22 atoms, 54 k-points, further k-points of its own for the field's response): 17 s on 16 vCPUs (AMD EPYC).", "phono3py and FourPhonon, phonon Boltzmann transport with three-phonon scattering and randomly sampled four-phonon processes, after a fit of force constants to given forces (22 atoms, 375 three-phonon q-points): 5.8 min on 16 vCPUs (AMD EPYC).", "Together these used 6.2 vCPU-hours."]}}